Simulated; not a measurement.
{"reaction": "Mo((CH3)3CN)2(N(CH3)2)2 + H2O2 → Mo((CH3)3CN)2(N(CH3)2)(OOH) + HN(CH3)2", "what": "Protolysis in the gas: the OOH of H2O2 takes the place of N(CH3)2 on Mo, and that leaves with its H.", "abbreviations": {"(CH3)3CN": "tert-butylimido, bound by N"}, "about": "One reaction of two uncharged molecules in the gas. The first is a precursor for atomic layer or chemical vapour deposition, a fragment of one or the product of its earlier exchanges, and the other a co-reactant, etchant, by-product or radical that it may meet. Such reactions run where doses overlap, and are only analogues of those on a surface. The reaction was listed by rule, so the same pair may react faster in another way, and its molecules may never have been made. Each is taken as a monomer, though some, such as BH3 and many of Al's, dimerise. Formulas show which atoms are joined, and no multiple bonds.", "method": {"program": "PySCF 2.15.1, in Gaussian basis sets with density fitting. Elements beyond Kr have scalar-relativistic core potentials, and lighter ones no relativity.", "search": "The learned potential OrbMol-v2 searched each molecule's shapes, conformers and spins. It sought the path from random guesses with the bonds half made, and by drawing the free molecules together, and followed each saddle down on both sides. Isomers of one complex are taken to interconvert freely.", "structures": "The lowest few forms of each molecule and the lowest path's saddles were relaxed in ωB97X-D3(BJ), in def2-TZVP with def2-SVP on C and H. So were that path's intermediates, and the reactants' complex and the deepest one where the potential binds them by over 34 kJ/mol, in one whole spin. That functional also gave the harmonic vibrations (by finite differences), the dipoles, the Mayer bond orders and the Hirshfeld charges, whose free atoms are spherical, spin-restricted Hartree–Fock ones.", "energies": "Single points on those structures in def2-TZVPD, with no counterpoise correction. ωB97M-V is the main method, and each molecule has the spin that is lowest in it. Open shells are unrestricted, and so is a singlet saddle, pair's complex or molecule with a partly filled d shell, where ωB97X-D3(BJ) finds that lower. Those states were tested for stability only in that functional, from which the others start. The d⁰ molecules of Cr, Ru and Os were tested too, unless a doubt says otherwise, but are taken as open shells only where all four functionals prefer that by 8 kJ/mol or more, since exact exchange favours it. Other singlet molecules are restricted and untested. r²SCAN has no exact exchange, and usually puts barriers too low. Spin–orbit coupling is left out, but for the levels of free O, OH and halogen atoms, which are from separate first-order PBE0 runs in our DFT code.", "thermal_terms": "Ideal gases at 1 bar, of rigid rotors with unscaled harmonic vibrations, each in one conformer. The entropy of modes under about 100 cm⁻¹ is damped by Grimme's formula. All the methods share these terms.", "rates": "Transition-state theory from the free reactants over each saddle, with Eckart's tunnelling. That is in series with their meeting, as hard spheres 5 Å across, and with the products' parting, by detailed balance with such a meeting (or for a single product, with its falling apart at kT/h). They're forward rates, in the limit of high pressure, with any complex in a steady state. An error of 10 kJ/mol changes one eightfold at 300 °C. The shared entropies' error can be tenfold too, and isn't in the spread."}, "known_errors": ["Against measurements on small molecules, ωB97M-V missed three of our five marks. Its reaction enthalpies are off by 7 kJ/mol on average (8%) in 27 cases with no transition metal, which passed, and by 20 (24%) in 14 with one, which missed. Its 16 rates of abstraction are off threefold on average, which passed. Its 12 other rates are off twentyfold, and their changes between like cases by 106%, which missed. The worst are its only two of transition metals: Ti(NMe2)4 with NH3 is ten million times too slow, for no known reason, and Fe(CO)4 with H2, which changes spin, 20,000 times too fast. Its 20 activation energies are off by 7 kJ/mol (42%), which missed. In that order CCSD(T), which lacks that Ti case, is off by 6%, 16%, elevenfold, eightfold and 21%. Four more cases have no calculated rate. Nearly all the rates are of silanes and germanes, and none is of Mo, W, Ru, Rh or Ir, nor of an exchange between centres, a silylation, an addition to an oxo or a transfer of O.", "In 47 random cases with a rate, most of them small, a separate search from other random starts gave one over ten times higher in 1 (2%), by 300,000 times, and over ten times lower in 2.", "DFT refines only the potential's lowest saddle for a stage, unless that fails. "], "molecules": {"Mo((CH3)3CN)2(N(CH3)2)2": {"spin": "singlet", "reacting_bonds": ["Mo–N 1.96 Å, order 0.81"], "charges_e": ["Mo +0.76"], "dipole_D": 0.44, "symmetry_number": 2}, "H2O2": {"spin": "singlet", "reacting_bonds": ["H–O 0.97 Å, order 0.98"], "dipole_D": 1.85, "symmetry_number": 2}, "Mo((CH3)3CN)2(N(CH3)2)(OOH)": {"spin": "singlet", "reacting_bonds": ["Mo–O 1.96 Å, order 0.75; summed over that group's 2 donor atoms, 0.97"], "charges_e": ["Mo +0.76"], "dipole_D": 2.82, "symmetry_number": 1}, "HN(CH3)2": {"spin": "singlet", "reacting_bonds": ["H–N 1.01 Å, order 0.98"], "dipole_D": 1.07, "symmetry_number": 1}}, "reaction_enthalpy_at_298_K_kJ_mol": {"ωB97M-V": -35.7, "PW6B95-D3(BJ)": -36.3, "PBE0-D3(BJ)": -30.6, "r²SCAN-D4": -44.7, "range": "14.1 kJ/mol, 38% of their mean size", "signs": "agree"}, "of_which_zero_point_kJ_mol": 5.4, "reaction_entropy_at_298_K_J_mol_K": -4.0, "ωB97M-V_reaction_free_energy_at_1_bar_kJ_mol": {"100 °C": -34.8, "200 °C": -35.3, "300 °C": -35.8, "400 °C": -36.4}, "paths": [{"whole_spin": "singlet", "tries": 224, "path": "The lowest found. A lower one may exist.", "stages": [{"saddle_between": "the reactants' complex and the products' complex, by descents on the potential, whose saddle is like this one", "imaginary_mode_cm-1": "787i", "enthalpy_over_the_free_reactants_at_298_K_kJ_mol": {"ωB97M-V": -13.1, "PW6B95-D3(BJ)": -6.9, "PBE0-D3(BJ)": -13.4, "r²SCAN-D4": -22.8, "range": "15.9 kJ/mol, 113% of their mean size", "signs": "agree"}, "of_which_zero_point_kJ_mol": 3.6, "entropy_at_298_K_J_mol_K": -213.1, "parting": ["Mo–N 2.13 Å, order 0.67", "H–O 1.16 Å, order 0.58"], "forming": ["Mo–O 2.35 Å, order 0.43; summed over that group's 2 donor atoms, 0.54", "H–N 1.34 Å, order 0.36"], "charge_on_the_first_reactants_atoms_e": 0.16, "structure_Å": "Mo 0.00 0.00 0.00; C -2.18 2.60 -2.15; H -2.42 3.56 -2.63; H -3.02 2.31 -1.50; H -2.07 1.83 -2.93; C -0.88 2.72 -1.33; C 0.28 3.13 -2.25; H 1.22 3.18 -1.68; H 0.40 2.40 -3.06; H 0.09 4.11 -2.70; C -1.06 3.74 -0.20; H -0.13 3.84 0.38; H -1.33 4.72 -0.60; H -1.86 3.41 0.49; N -0.58 1.43 -0.75; C 3.34 0.42 2.34; H 2.92 -0.35 3.02; H 3.90 -0.08 1.54; H 4.04 1.05 2.92; C 2.21 1.28 1.75; C 1.40 1.96 2.87; H 2.04 2.65 3.44; H 0.56 2.53 2.44; H 0.99 1.21 3.56; C 2.77 2.32 0.78; H 1.96 2.93 0.37; H 3.49 2.98 1.30; H 3.29 1.83 -0.06; N 1.31 0.38 1.04; C 0.02 -0.89 -2.90; H -1.02 -1.13 -2.64; H 0.03 0.11 -3.38; H 0.36 -1.63 -3.65; N 0.87 -0.93 -1.72; C 2.26 -0.61 -2.02; H 2.63 -1.27 -2.83; H 2.38 0.44 -2.35; H 2.88 -0.77 -1.13; C -2.77 0.36 1.21; H -3.03 0.75 0.22; H -3.63 -0.22 1.59; H -2.63 1.22 1.89; N -1.58 -0.48 1.14; C -1.31 -1.11 2.44; H -0.44 -1.78 2.36; H -2.18 -1.71 2.77; H -1.10 -0.35 3.22; O -1.17 -2.80 -0.33; H -1.72 -2.15 0.16; O 0.14 -2.34 0.07; H 0.61 -1.98 -0.93"}], "lowest_complexes_found": [{"what": "the products' complex", "enthalpy_over_the_free_reactants_at_298_K_kJ_mol": {"ωB97M-V": -89.9, "PW6B95-D3(BJ)": -87.4, "PBE0-D3(BJ)": -89.2, "r²SCAN-D4": -104.5, "range": "17.1 kJ/mol, 18% of their mean size", "signs": "agree"}, "entropy_at_298_K_J_mol_K": -183.1, "parting": ["Mo–N 3.70 Å, order 0.03", "H–O 2.96 Å, order 0.00"], "forming": ["Mo–O 1.96 Å, order 0.75; summed over that group's 2 donor atoms, 1.11", "H–N 1.02 Å, order 0.93"], "other_bonds_between_the_two": ["N–H 1.63 Å, order 0.16"], "charge_on_the_first_reactants_atoms_e": 0.19}, {"what": "the reactants' complex", "enthalpy_over_the_free_reactants_at_298_K_kJ_mol": {"ωB97M-V": -33.8, "PW6B95-D3(BJ)": -29.0, "PBE0-D3(BJ)": -33.1, "r²SCAN-D4": -34.8, "range": "5.8 kJ/mol, 18% of their mean size", "signs": "agree"}, "entropy_at_298_K_J_mol_K": -166.6, "parting": ["Mo–N 2.00 Å, order 0.70", "H–O 0.99 Å, order 0.88"], "forming": ["Mo–O 3.68 Å, order 0.06", "H–N 1.85 Å, order 0.05"], "charge_on_the_first_reactants_atoms_e": 0.07}]}], "rates": {"°C": [100, 200, 300, 400], "log10_rate_constant_cm3_per_molecule_and_s": {"ωB97M-V": [-15.6, -15.7, -15.8, -15.7], "PW6B95-D3(BJ)": [-16.5, -16.4, -16.3, -16.2], "PBE0-D3(BJ)": [-15.6, -15.7, -15.7, -15.7], "r²SCAN-D4": [-14.3, -14.7, -14.9, -15.0], "range": [2.2, 1.7, 1.4, 1.2]}, "ωB97M-V_log10_chance_per_collision": [-6.2, -6.4, -6.5, -6.5], "ωB97M-V_limited_at_300_°C_by": "a saddle", "ωB97M-V_tunnelling_factor_at_the_highest_saddle": [1.0, 1.0, 1.0, 1.0]}, "doubts": ["Some of these results are doubtful; see the notes after them."], "notes_on_the_results": {"doubts": ["Its highest saddle lies below the free reactants in electronic energy, where transition-state theory overstates the rate. No barrier was sought on the way into the complex before it."]}, "run_times": ["search over shapes, conformers and spins, with the learned potential OrbMol-v2, 2 runs (41 to 47 atoms): 395 to 423 s each on 16 vCPUs (AMD EPYC).", "ωB97X-D3(BJ) relaxations and vibrations, and single points in four functionals, in PySCF, 2 runs (41 to 47 atoms): 9,578 to 11,323 s each on 32 vCPUs (AMD EPYC, Intel Xeon).", "search over shapes, conformers and spins, with the learned potential OrbMol-v2, 2 runs (4 to 10 atoms): 14 to 25 s each on 4 vCPUs (AMD EPYC).", "ωB97X-D3(BJ) relaxations and vibrations, and single points in four functionals, in PySCF, 2 runs (4 to 10 atoms): 23 to 95 s each on 4 vCPUs (AMD EPYC).", "search for a reaction's path, with the learned potential OrbMol-v2 (51 atoms): 6,472 s on 16 vCPUs (AMD EPYC).", "ωB97X-D3(BJ) saddle search and vibrations, and single points in four functionals, in PySCF (51 atoms): 25,054 s on 32 vCPUs (AMD EPYC).", "ωB97X-D3(BJ) relaxation of a complex, its vibrations, and single points in four functionals, in PySCF, 2 runs (51 atoms): 18,128 to 26,733 s each on 32 vCPUs (AMD EPYC).", "search for a reaction's path, with the learned potential OrbMol-v2 (51 atoms): 4,813 s on 32 vCPUs (AMD EPYC)."]}